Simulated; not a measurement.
{"material": "Pm-3m CsBr(110) on P-43m Cu₃NbS₄(110)", "family": "junctions of semiconductors and insulators", "design": {"substrate": "Cu3NbS4", "film": "CsBr", "fit": 1}, "method": "One abrupt interface between two stoichiometric slabs in vacuum, at 0 K, with the film strained to the substrate. Indices are on the axes of each space group's standard setting. Each crystal was relaxed beforehand in r²SCAN+rVV10 in VASP. The learned potential PET-MAD ranked its faces and endings, and with D3 chose the arrangement, and but for magnetic metals and some other magnets set the film's thinning and inner displacements and each slab's far face, which DFT holds as they are. r²SCAN+rVV10 in our DFT code (PAW, 480 eV, dipole correction) relaxed up to 6 Å on each side of the interface, and the same atoms of each slab alone, for up to three pairs of endings. The values are those of the pair with the highest work of separation less the cost of its two cuts, which is the potential's less what the bare slabs gain in DFT. Band edges are those of the unstrained bulk crystals in HSE06, plus any spin–orbit shift from r²SCAN in VASP, lined up by the atoms' potentials in each slab's middle, and followed to the interface along any field there.", "check_against_measurements": {"summary": "The valence offsets were compared with published measurements on 103 pairs, whatever face was measured, and the conduction offsets on 40, many of them derived from measured gaps. They were 0.91 and 0.93 eV off (root mean square). Half of the valence offsets were within 0.38 eV, but 19 missed by over 1 eV, and the worst by 3.9 eV. Sorted afterwards, those with a face that is said to be made neutral by a partly filled plane, or with a warning of a field, did no better than predicting no change, and those with a gap of over 6 eV were about 1.2 eV off. The work and the dipole are unchecked. About a fifth of the library was added after this comparison: most of its magnets, ordered alloys and semimetals, every crystal of over 24 atoms, and those with Pr, Nd or a noble gas.", "properties": {"valence offset": {"bar": "missed, with a mean error in a change of 0.92 eV, against a bar of 0.35 and 1.76 for predicting no change", "least_change_taken_as_resolved": "0.95 eV"}, "conduction offset": {"bar": "missed, with a mean error in a change of 0.70 eV, against a bar of 0.35 and 1.42 for predicting no change", "least_change_taken_as_resolved": "0.95 eV"}}}, "warnings": ["Nothing tests how far the two crystals would react in time, or whether this interface could be grown. Other faces, endings or oxygen contents can give very different values."], "caution": "Some of these results are doubtful; see the notes after them.", "substrate": {"formula": "Cu3NbS4", "space_group": "P-43m", "lattice_lengths_A": [5.448, 5.448, 5.448], "face": "(110)", "cells_in_the_ending": 1, "outer_planes_before_relaxing": "CuS, CuNbS₂ at 1.9 Å (the cut goes through a plane of Cu₂S₂, and leaves it partly filled, with CuS)", "on_the_relaxed_bare_face": "each element's outermost atom lies at a depth of 0.0 Å for S, 0.4 Å for Cu and 1.8 Å for Nb", "hse06_gap_eV": 2.58, "r2scan_rvv10_gap_without_spin_orbit_coupling_eV": 1.81, "spin_orbit_coupling_included": true, "bare_ionisation_energy_eV": 5.66, "bare_electron_affinity_eV": 3.08}, "film": {"formula": "CsBr", "space_group": "Pm-3m", "lattice_lengths_A": [4.271, 4.271, 4.271], "face": "(110)", "cells_in_the_ending": 1, "outer_planes_before_relaxing": "CsBr, CsBr at 3.0 Å", "on_the_relaxed_bare_face": "each element's outermost atom lies at a depth of 0.0 Å for Br and 0.0 Å for Cs", "note": "The lattice lengths are the unstrained crystal's, and the bare levels the strained film's.", "hse06_gap_eV": 5.57, "r2scan_rvv10_gap_without_spin_orbit_coupling_eV": 5.26, "spin_orbit_coupling_included": true, "bare_ionisation_energy_eV": 6.14, "bare_electron_affinity_eV": 0.57}, "fit": "3 cells of CsBr(110) on 2 of Cu₃NbS₄(110), with [1-11] along [1-10], in 83.9 Å² and 116 atoms; the film is strained by +4.2% and +4.2% in the plane and −2.3% along its normal", "values": {"valence_offset_eV": -1.65, "conduction_offset_eV": 1.33, "work_of_separation_J_per_m2": 0.59, "shortest_distance_across_A": 2.31, "interface_dipole_eV": -1.17, "alignment": "straddling (type I), with the lower conduction edge in Cu₃NbS₄ and the higher valence edge in Cu₃NbS₄"}, "standard_errors": {}, "definitions": {"valence_offset_eV": "The film's valence edge less the substrate's.", "conduction_offset_eV": "The film's conduction edge less the substrate's.", "work_of_separation_J_per_m2": "The energy to part the interface into two relaxed slabs, with the film still strained.", "shortest_distance_across_A": "The shortest distance between an atom of the substrate and one of the film.", "interface_dipole_eV": "How far joining raises the film's levels against the substrate's, from where a common vacuum level puts them."}, "search": ["the learned potential PET-MAD, with D3's dispersion, relaxed 32 placings, and has a work of separation of 0.57 J/m² for this one", "Cu₃NbS₄ ends, before relaxing and in one cell of its face, in CuS, CuNbS₂ at 1.9 Å (the cut goes through a plane of Cu₂S₂, and leaves it partly filled, with CuS)", "CsBr ends, before relaxing and in one cell of its face, in CsBr, CsBr at 3.0 Å"], "other_endings": [], "bonding": "shortest distance across 2.31 Å (Br–Cu, the film's atom first); contacts within 1.17 times their covalent radii and 0.7 Å of both atoms' shortest: Br–Cu 2.4 per nm² at 2.31–2.35 Å, Cs–S 6.0 per nm² at 3.34–3.93 Å", "structure": {"cell_A": [[0.0, 7.704, 0.0], [-10.896, 0.0, 0.0], [0.0, 0.0, 50.4]], "symbols": "Cu S Cu Nb S S S Cu Cu S Cu Nb S S S Cu Cu S Cu Nb S S S Cu Cu S Cu Nb S S S Cu Cu S Cu Nb S S S Cu Cu S Cu Nb S S S Cu Cu S Cu Nb S S S Cu Cu S Cu Nb S S S Cu Cu S Cu Nb S S S Cu Cu S Cu Nb S S S Cu Cs Br Cs Br Cs Br Cs Br Cs Br Cs Br Cs Br Cs Br Cs Br Cs Br Cs Br Cs Br Cs Br Cs Br Cs Br Cs Br Cs Br Cs Br", "substrate_atoms": 80, "positions_from_the_learned_potential_A": [[-2.48, 5.98, 7.41], [-1.27, 4.19, 6.97], [-5.44, 3.94, 8.89], [-2.71, 3.85, 8.79], [-4.05, 5.81, 8.96], [-4.09, 2.04, 8.86], [-1.41, 3.81, 10.71], [-2.78, 1.93, 10.76], [-2.68, 5.74, 10.82], [-1.39, 0.0, 10.83], [-5.45, 0.0, 12.71], [-2.72, 0.0, 12.71], [-4.06, 1.89, 12.71], [-4.06, 5.82, 12.71], [-1.39, 0.0, 14.6], [-2.72, 5.78, 14.63], [-2.72, 1.93, 14.63], [-1.39, 3.85, 14.67], [-5.45, 3.85, 16.56], [-2.72, 3.85, 16.56], [-4.06, 5.74, 16.56], [-4.06, 1.96, 16.56], [-1.39, 3.85, 18.45], [-2.72, 1.93, 18.49], [-2.72, 5.78, 18.49], [-1.39, 0.0, 18.53], [-5.45, 0.0, 20.41], [-2.72, 0.0, 20.41], [-4.06, 1.89, 20.41], [-4.06, 5.82, 20.41], [-1.41, 0.01, 22.31], [-2.75, 5.79, 22.37], [-2.8, 1.93, 22.37], [-1.46, 3.85, 22.36], [-5.41, 3.92, 24.28], [-2.68, 3.83, 24.33], [-3.99, 5.78, 24.38], [-4.06, 2.03, 24.31], [-1.17, 3.98, 26.09], [-2.56, 5.77, 26.13], [-7.93, 5.98, 7.41], [-6.72, 4.19, 6.97], [-10.88, 3.94, 8.89], [-8.16, 3.85, 8.79], [-9.5, 5.81, 8.96], [-9.54, 2.04, 8.86], [-6.86, 3.81, 10.71], [-8.23, 1.93, 10.76], [-8.13, 5.74, 10.82], [-6.84, 0.0, 10.83], [0.0, 0.0, 12.71], [-8.17, 0.0, 12.71], [-9.51, 1.89, 12.71], [-9.51, 5.82, 12.71], [-6.84, 0.0, 14.6], [-8.17, 5.78, 14.63], [-8.17, 1.93, 14.63], [-6.84, 3.85, 14.67], [0.0, 3.85, 16.56], [-8.17, 3.85, 16.56], [-9.51, 5.74, 16.56], [-9.51, 1.96, 16.56], [-6.84, 3.85, 18.45], [-8.17, 1.93, 18.49], [-8.17, 5.78, 18.49], [-6.84, 0.0, 18.53], [0.0, 0.0, 20.41], [-8.17, 0.0, 20.41], [-9.51, 1.89, 20.41], [-9.51, 5.82, 20.41], [-6.82, 0.01, 22.29], [-8.12, 5.77, 22.32], [-8.11, 1.97, 22.27], [-6.77, 3.88, 22.37], [-10.85, 3.87, 24.09], [-8.14, 3.82, 24.23], [-9.5, 5.74, 24.21], [-9.51, 1.99, 24.1], [-6.86, 3.92, 26.14], [-8.66, 5.35, 26.27], [-0.67, 5.94, 43.42], [-0.67, 2.09, 43.43], [-2.47, 3.38, 40.48], [-2.49, 7.23, 40.48], [-0.67, 5.94, 37.52], [-4.3, 4.66, 37.52], [-2.49, 3.38, 34.57], [-2.49, 7.23, 34.57], [-0.63, 6.07, 31.38], [-4.23, 4.69, 31.6], [-3.07, 2.9, 28.6], [-2.5, 7.08, 28.08], [-4.3, 0.81, 43.42], [-4.3, 4.66, 43.43], [-6.11, 5.95, 40.48], [-6.13, 2.09, 40.48], [-4.3, 0.81, 37.52], [-7.93, 7.23, 37.52], [-6.12, 5.94, 34.57], [-6.12, 2.09, 34.57], [-4.38, 0.76, 31.76], [-7.92, 7.14, 31.78], [-5.93, 6.09, 28.72], [-6.32, 1.87, 29.02], [-7.93, 3.38, 43.42], [-7.93, 7.22, 43.43], [-9.74, 0.82, 40.48], [-9.76, 4.66, 40.48], [-7.93, 3.38, 37.52], [-0.67, 2.09, 37.52], [-9.75, 0.81, 34.57], [-9.75, 4.66, 34.57], [-8.04, 3.4, 31.62], [-0.72, 2.13, 31.32], [-9.62, 1.59, 27.62], [-9.46, 5.73, 28.42]], "relaxed_positions_A": [[-2.48, 5.98, 7.41], [-1.27, 4.19, 6.97], [-5.44, 3.94, 8.89], [-2.71, 3.85, 8.79], [-4.05, 5.81, 8.96], [-4.09, 2.04, 8.86], [-1.41, 3.81, 10.71], [-2.78, 1.93, 10.76], [-2.68, 5.74, 10.82], [-1.39, 0.0, 10.83], [-5.45, 0.0, 12.71], [-2.72, 0.0, 12.71], [-4.06, 1.89, 12.71], [-4.06, 5.82, 12.71], [-1.39, 0.0, 14.6], [-2.72, 5.78, 14.63], [-2.72, 1.93, 14.63], [-1.39, 3.85, 14.67], [-5.45, 3.85, 16.56], [-2.72, 3.85, 16.56], [-4.06, 5.74, 16.56], [-4.06, 1.96, 16.56], [-1.39, 3.85, 18.45], [-2.72, 1.93, 18.49], [-2.72, 5.78, 18.49], [-1.39, 0.0, 18.53], [-5.45, 0.0, 20.41], [-2.72, 0.0, 20.41], [-4.06, 1.89, 20.41], [-4.06, 5.82, 20.41], [-1.4, 0.01, 22.31], [-2.74, 5.78, 22.38], [-2.79, 1.93, 22.36], [-1.45, 3.85, 22.35], [-5.41, 3.92, 24.29], [-2.67, 3.83, 24.33], [-3.97, 5.78, 24.38], [-4.07, 2.02, 24.3], [-1.18, 3.99, 26.09], [-2.55, 5.79, 26.14], [-7.93, 5.98, 7.41], [-6.72, 4.19, 6.97], [-10.88, 3.94, 8.89], [-8.16, 3.85, 8.79], [-9.5, 5.81, 8.96], [-9.54, 2.04, 8.86], [-6.86, 3.81, 10.71], [-8.23, 1.93, 10.76], [-8.13, 5.74, 10.82], [-6.84, 0.0, 10.83], [0.0, 0.0, 12.71], [-8.17, 0.0, 12.71], [-9.51, 1.89, 12.71], [-9.51, 5.82, 12.71], [-6.84, 0.0, 14.6], [-8.17, 5.78, 14.63], [-8.17, 1.93, 14.63], [-6.84, 3.85, 14.67], [0.0, 3.85, 16.56], [-8.17, 3.85, 16.56], [-9.51, 5.74, 16.56], [-9.51, 1.96, 16.56], [-6.84, 3.85, 18.45], [-8.17, 1.93, 18.49], [-8.17, 5.78, 18.49], [-6.84, 0.0, 18.53], [0.0, 0.0, 20.41], [-8.17, 0.0, 20.41], [-9.51, 1.89, 20.41], [-9.51, 5.82, 20.41], [-6.82, 0.01, 22.29], [-8.12, 5.77, 22.33], [-8.12, 1.97, 22.27], [-6.77, 3.88, 22.37], [-10.85, 3.86, 24.1], [-8.14, 3.83, 24.23], [-9.5, 5.74, 24.21], [-9.51, 1.98, 24.11], [-6.87, 3.92, 26.14], [-8.66, 5.37, 26.28], [-0.67, 5.94, 43.37], [-0.68, 2.08, 43.38], [-2.48, 3.38, 40.43], [-2.5, 7.22, 40.43], [-0.68, 5.94, 37.46], [-4.31, 4.66, 37.46], [-2.49, 3.37, 34.51], [-2.49, 7.23, 34.51], [-0.64, 6.07, 31.38], [-4.24, 4.7, 31.58], [-3.09, 2.92, 28.61], [-2.5, 7.07, 28.11], [-4.31, 0.8, 43.37], [-4.31, 4.65, 43.38], [-6.11, 5.95, 40.43], [-6.13, 2.09, 40.43], [-4.31, 0.8, 37.46], [-7.94, 7.23, 37.46], [-6.12, 5.94, 34.51], [-6.12, 2.09, 34.51], [-4.38, 0.76, 31.75], [-7.92, 7.14, 31.74], [-5.96, 6.1, 28.73], [-6.33, 1.88, 29.01], [-7.94, 3.37, 43.37], [-7.94, 7.22, 43.38], [-9.74, 0.81, 40.43], [-9.76, 4.66, 40.43], [-7.94, 3.37, 37.46], [-0.68, 2.09, 37.46], [-9.76, 0.8, 34.51], [-9.76, 4.66, 34.51], [-8.04, 3.39, 31.62], [-0.71, 2.14, 31.28], [-9.66, 1.6, 27.66], [-9.47, 5.73, 28.42]], "largest_force_eV_per_A": 0.024}, "notes_on_the_results": {"warnings": ["Cu₃NbS₄'s bare levels, and so the dipole, are those of its partly filled plane, and may be far from a real surface's. So may the line-up, where the crystals hardly bond.", "The joined cell has rearranged, moving an atom of Cs in CsBr by 1.3 Å, and another search could end elsewhere."]}, "run_times": ["structure search with the learned potential PET-MAD and D3 (116 atoms): 151 s on 16 vCPUs (AMD EPYC).", "r²SCAN+rVV10 potentials and edges of a bulk crystal in our DFT code, 2 runs (2 to 8 atoms): 4 to 8 s each on 16 vCPUs (Intel Xeon).", "HSE06 band edges of a bulk crystal in our DFT code, 2 runs (2 to 8 atoms): 6 to 28 s each on 16 vCPUs (AMD EPYC).", "r²SCAN+rVV10 relaxation of a slab in our DFT code, 3 runs (36 to 116 atoms): 41 to 145 s each on 16 vCPUs (Intel Xeon).", "r²SCAN+rVV10 single point of a slab in our DFT code, 3 runs (36 to 116 atoms): 26 to 324 s each on 16 vCPUs (Intel Xeon)."]}